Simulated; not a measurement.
{"formula": "CaHf8S16", "space_group": "P-3m1", "property": "plasma frequency and Fermi velocity", "method": {"name": "r²SCAN+rVV10", "program": "The DFT code and BoltzTraP2 26.3.1", "known_error": "In our tests on 28 metals, its plasma frequencies missed the measured ones by 13% in the median and were mostly too high, most of all in the magnets Fe and FeSn, at 1.7 and 2.6 times the measured."}, "notes": ["BoltzTraP2 interpolated the bands from 884 irreducible k-points. The sums over the Fermi surface are at 300 K, without spin–orbit coupling. The plasma frequency is Drude's, unscreened. All electrons are taken to have one mean free path λ, which isn't calculated. Correlations that make electrons heavier are left out."], "caution": "Some of these results are doubtful; see the notes after them.", "structure": {"cell": {"a": 7.214, "c": 12.666}, "sites": [["Ca", "1a", 0, 0, 0], ["Hf", "2c", 0, 0, 0.2773], ["Hf", "6i", 0.4981, 0.5019, 0.2664], ["S", "2d", "1/3", "2/3", 0.1485], ["S", "2d", "1/3", "2/3", 0.6222], ["S", "6i", 0.1649, 0.8351, 0.8496], ["S", "6i", 0.1688, 0.8312, 0.3834]], "relaxed_in": "r²SCAN+rVV10", "starting_structure": "a guess, made by putting other elements into another crystal's structure, and relaxing or resizing it with learned potentials"}, "values": {"plasma_frequency_eV": 2.31, "rms_fermi_velocity_1e5_m_per_s": 3.68, "resistivity_times_mean_free_path_1e-16_ohm_m2": 35.1, "lowest_plasma_frequency_eV": 0.15, "highest_plasma_frequency_eV": 2.83, "resistivity_times_mean_free_path_along_best_axis_1e-16_ohm_m2": 23.4, "resistivity_times_mean_free_path_along_worst_axis_1e-16_ohm_m2": null}, "ground_state": {"method": "r²SCAN+rVV10", "program": "dft", "energy_above_hull_meV_per_atom": 7, "magnetic_order": "none"}, "notes_on_the_results": {"notes": ["The plasma frequency is 2.83 eV in the ab plane and 0.15 along c, with a root mean square of 2.31. On their own k-mesh, these sums have 0.34 states per eV and atom at the Fermi level.", "The resistivity times λ is 23.4 × 10⁻¹⁶ Ω m² in the ab plane and 6900 along c, with a harmonic mean of 35.1. A product of over 999 isn't given as a value, since it is only rough, and the k-mesh's noise can make it far too low.", "A plasma frequency under 0.2 eV may be mostly the k-mesh's noise.", "The remaining notes are on the crystal's structure and ground state.", "The ground state's Fermi level lies about 0.4 eV above a gap of about 1.4 eV, with 2 electrons between them for every 25 atoms."]}, "run_times": {"this_property": ["r²SCAN+rVV10 single point with band energies, 9 runs (25 atoms, 144 k-points): from 37 s (bands at 54 k-points) to 2.8 min (bands at 320 k-points) on 16 vCPUs, summing to 15 min.", "BoltzTraP2, band interpolation and Boltzmann transport, 5 runs (25 atoms, 6 bands): from 2 s (28 irreducible k-points) to 7 s (884 irreducible k-points) on 4 vCPUs (AMD EPYC), summing to 18 s.", "Together these used 4.1 vCPU-hours."]}}